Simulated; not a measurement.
{"formula": "Ca5Au", "space_group": "Pnma", "property": "orbital make-up of the electronic states", "method": {"name": "r²SCAN, with Löwdin's projections of the states", "program": "our DFT code", "known_error": "In our tests on 61 crystals, our DFT code and VASP agreed within 0.05 eV on a centre and 1 point on a share nine times in ten, but another choice of orbitals often changes a share by 10 to 60% of itself, and typically moves a centre by 0.1 eV, or by 0.3 for an early metal's d and 0.7 for a metal's p."}, "notes": ["Our DFT code projects the states on free atoms' orbitals, made orthogonal by Löwdin's method, and our own script averages over energy, so counts and shares are approximate.", "A shell's centre is the mean energy of the middle 80% of its filled states, over all its element's atoms, and its marks are the means around their 10% and 90% points. Its count includes its share of the bonds, so a formally empty shell has one too.", "Energies are from the Fermi level, and states are counted down to −12 eV. A shell may have gaps between its marks, so its centre is a mean and needn't be a level. Weight in a distant band can pull a mark far out, and the centre too.", "Densities of states are of both spins, and are converged to about 5%, except beside narrow peaks and in dips. Those at the Fermi level are averaged over about 0.1 eV, so beside a steep edge they take in its tail.", "The rest of the states lies in shells that aren't named, such as most elements' outer s, or in no orbital, as between the atoms. Most metals' empty p shells aren't projected on, so their neighbours' counts and shares take in part of that weight.", "The empty d shell of Ca is projected on for the shares, and not for the counts.", "The d shell of Ca is wide enough to take in part of the neighbours' states, so its weight at the Fermi level can be too high.", "These states are calculated without spin–orbit coupling, which would split Au 5d."], "values": {"filled_shells": {"Au 5d": {"electrons_per_atom": 9.9, "centre_eV": -4.9, "lower_mark_eV": -5.0, "upper_mark_eV": -4.8}}, "states_at_the_fermi_level_per_eV_per_atom": 0.99, "mean_states_per_eV_per_atom_in_ranges_from_the_fermi_level": {"−1.5 to 0 eV": 0.6, "−0.3 to 0 eV": 0.84, "0 to 0.3 eV": 1.04, "0 to 1.5 eV": 1.19}, "shares_at_the_fermi_level_percent": {"Ca 3d": 61, "Au 5d": 1, "the rest": 38}, "states_at_the_fermi_level_per_eV_per_atom_of_its_element": {"Ca 3d": 0.73, "Au 5d": 0.031}}, "structure": {"cell": {"a": 7.729, "b": 16.552, "c": 6.878}, "sites": [["Ca", "4c", 0.1, 0.25, 0.1512], ["Ca", "8d", 0.0392, 0.6411, 0.3292], ["Ca", "8d", 0.1849, 0.5599, 0.8457], ["Au", "4c", 0.2596, 0.25, 0.5464]], "relaxed_in": "r²SCAN", "starting_structure": "a guess, made by putting other elements into another crystal's structure, and relaxing or resizing it with learned potentials"}, "ground_state": {"method": "r²SCAN", "program": "our DFT code", "energy_above_hull_meV_per_atom": 2, "magnetic_order": "none"}, "notes_on_the_results": {"notes": ["Within 1.5 eV of the Fermi level the density of states, per eV and atom and averaged over about 0.1 eV, is highest (1.49) at +0.55 eV. Within 1.5 eV of the Fermi level it is lowest (0.46) at −0.95 eV."]}, "run_times": {"this_property": ["Our DFT code, r²SCAN single point with density of states, 2 runs (24 atoms, 75 k-points, 360-point k-mesh for the density of states): 1.7 to 1.8 min each on 16 vCPUs (AMD EPYC).", "Of these, the runs added for the analysis of the shells (methods run: r²SCAN) used 29 vCPU-minutes.", "Of these, the runs added for the analysis of the Fermi level (methods run: r²SCAN) used 27 vCPU-minutes.", "A calculation may also rest on runs that weren't added for it."]}}